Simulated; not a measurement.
{"material": "P6/mmm NbAu₂(10-10) on Fm-3m Cs₂ZrCl₆(111)", "family": "metals on semiconductors and insulators", "design": {"substrate": "Cs2ZrCl6", "film": "NbAu2", "fit": 1}, "method": "One abrupt interface between two stoichiometric slabs in vacuum, at 0 K, with the film strained to the substrate. Indices are on the axes of each space group's standard setting. Each crystal was relaxed beforehand in r²SCAN+rVV10 in VASP. The learned potential PET-MAD ranked its faces and endings, and with D3 chose the arrangement, and but for magnetic metals and some other magnets set the film's thinning and inner displacements and each slab's far face, which DFT holds as they are. r²SCAN+rVV10 in our DFT code (PAW, 480 eV, dipole correction) relaxed up to 6 Å on each side of the interface, and the same atoms of each slab alone, for up to three pairs of endings. The values are those of the pair with the highest work of separation less the cost of its two cuts, which is the potential's less what the bare slabs gain in DFT. Band edges are those of the unstrained bulk crystals in HSE06, plus any spin–orbit shift from r²SCAN in VASP, lined up by the atoms' potentials in each slab's middle, and followed to the interface along any field there.", "check_against_measurements": {"summary": "The barriers were compared with published measurements on 249 pairs, whatever face was measured and with a pair's two barriers related by its measured gap, and were 0.45 eV off for electrons and 0.53 for holes (root mean square), with the largest misses on wide gaps. Their differences between two substrates under one metal beat predicting none, though for electrons only narrowly without the gaps of over 5 eV, but those between two metals on one substrate didn't: they were 0.44 eV off against 0.38, though 70% of those measured at 0.2 eV or more had the right sign. The works were compared with those of 62 pairs, mostly from liquid drops on ceramics or glass and then raised by 28% (the median by which the solid metals' calculated surface energies exceed their liquids' measured surface tensions), and were 0.76 J/m² too high on average, most of all on nitrides, SiC and diamond, and their differences were worse than predicting none (1.04 against 0.54 J/m²). The dipole is unchecked. Where two metals' barriers were calculated to differ by 0.65 eV or more, the measured difference was typically a third of that, so a ranking of metals is the calculation's, and may not hold in real contacts. The 25 electron barriers that were calculated at 0.6 eV or less, with 1.5 eV or more for holes, were 0.5 eV too low on average. About a fifth of the library was added after this comparison: most of its magnets, ordered alloys and semimetals, every crystal of over 24 atoms, and those with Pr, Nd or a noble gas. Eleven electron barriers with those metals, seven of them Cr's, were then 0.77 eV off, or 0.43 without Cr on BN, which was 2.2 eV too low. Three more were stopped unfinished.", "properties": {"electron barrier": {"bar": "missed, with an error in a change of substrate of 0.63 eV, against a bar of 0.40 and 1.31 for predicting no change", "least_change_taken_as_resolved": "0.65 eV"}, "hole barrier": {"bar": "missed, with an error in a change of substrate of 0.80 eV, against a bar of 0.40 and 1.71 for predicting no change", "least_change_taken_as_resolved": "0.8 eV"}}, "failed": {"a barrier's change between two metals on one substrate": "an error of 0.44 eV, against a bar of 0.40 and 0.38 for predicting no change", "work of separation": "an error in a change of 1.04 J/m², against a bar of 0.45 and 0.54 for predicting no change"}}, "known_limit": "Against measurements of liquid metals on crystals with a gap, this method's works of separation did worse than predicting no change. They are those of ideal, clean faces, and can be many times the measured ones, above all on diamond, SiC and nitrides. Our DFT code often warns that a k-mesh, which is shifted off Γ, lacks the crystal's symmetry. For 107 bulk crystals with that warning, the HSE06 gaps were within 0.1 eV of VASP's. Its effect on the slabs is untested.", "warnings": ["Nothing tests how far the two crystals would react in time, or whether this interface could be grown. Other faces, endings or oxygen contents can give very different values."], "caution": "Some of these results are doubtful; see the notes after them.", "substrate": {"formula": "Cs2ZrCl6", "space_group": "Fm-3m", "lattice_lengths_A": [10.317, 10.317, 10.317], "face": "(111)", "cells_in_the_ending": 1, "outer_planes_before_relaxing": "CsCl₃, Zr at 1.5 Å, CsCl₃ at 2.9 Å", "on_the_relaxed_bare_face": "each element's outermost atom lies at a depth of 0.0 Å for Cl, 0.0 Å for Cs and 1.4 Å for Zr", "hse06_gap_eV": 4.92, "r2scan_rvv10_gap_without_spin_orbit_coupling_eV": 4.04, "spin_orbit_coupling_included": true, "bare_ionisation_energy_eV": 7.64, "bare_electron_affinity_eV": 2.72}, "film": {"formula": "NbAu2", "space_group": "P6/mmm", "lattice_lengths_A": [4.65, 4.65, 2.733], "face": "(10-10)", "cells_in_the_ending": 1, "outer_planes_before_relaxing": "Nb, Au at 1.3 Å, Au at 2.7 Å", "on_the_relaxed_bare_face": "each element's outermost atom lies at a depth of 0.0 Å for Nb and 0.8 Å for Au", "note": "The lattice lengths are the unstrained crystal's, and the bare levels the strained film's.", "bare_work_function_eV": 4.16}, "fit": "7 cells of NbAu₂(10-10) on 2 of Cs₂ZrCl₆(111), with [1-21-6] along [10-1], in 92.2 Å² and 135 atoms; the film is strained by +2.7% and +0.9% in the plane and −1.3% along its normal", "values": {"electron_barrier_eV": 0.39, "hole_barrier_eV": 4.53, "work_of_separation_J_per_m2": 0.72, "shortest_distance_across_A": 2.55, "interface_dipole_eV": 1.05}, "standard_errors": {"electron_barrier_eV": 0.2, "hole_barrier_eV": 0.2, "interface_dipole_eV": 0.2}, "definitions": {"electron_barrier_eV": "The substrate's conduction edge less the Fermi level.", "hole_barrier_eV": "The Fermi level less the substrate's valence edge.", "work_of_separation_J_per_m2": "The energy to part the interface into two relaxed slabs, with the film still strained.", "shortest_distance_across_A": "The shortest distance between an atom of the substrate and one of the film.", "interface_dipole_eV": "How far joining raises the film's levels against the substrate's, from where a common vacuum level puts them.", "standard_errors": "Rough allowances for tied endings, a field in a slab, charge in r²SCAN's bands or a semimetal's gap on the k-mesh. They aren't statistical, and leave out the method's own error."}, "search": ["the learned potential PET-MAD, with D3's dispersion, relaxed 30 placings of 3 pairs of endings, and has a work of separation of 0.76 J/m² for this one", "Cs₂ZrCl₆ ends, before relaxing and in one cell of its face, in CsCl₃, Zr at 1.5 Å, CsCl₃ at 2.9 Å", "NbAu₂ ends, before relaxing and in one cell of its face, in Nb, Au at 1.3 Å, Au at 2.7 Å"], "other_endings": ["in the same DFT with NbAu₂ ending in Au, Au at 1.3 Å, Nb at 2.7 Å, which ranks 0.32 J/m² behind: electron barrier 0.77 eV, hole barrier 4.16 eV, dipole +0.83 eV and work of separation 0.45 J/m², with a bare work function of 4.31 eV for NbAu₂ and Au–Cl nearest across (its joined cell's furthest atom, of Cs, moved 0.34 Å)", "in the same DFT with NbAu₂ ending in Au, Nb at 1.3 Å, Au at 2.7 Å, which ranks 0.32 J/m² behind: electron barrier 1.57 eV, hole barrier 3.36 eV, dipole +1.05 eV and work of separation 0.39 J/m², with a bare work function of 5.34 eV for NbAu₂ and Au–Cl nearest across (its joined cell's furthest atom, of Au, moved 1.14 Å)"], "bonding": "shortest distance across 2.55 Å (Nb–Cl, the film's atom first); contacts within 1.17 times their covalent radii and 0.7 Å of both atoms' shortest: Nb–Cl 7.6 per nm² at 2.55–2.83 Å, Nb–Cs 1.1 per nm² at 3.24 Å, Au–Cs 1.1 per nm² at 3.75 Å", "structure": {"cell_A": [[7.295, 0.0, 0.0], [0.0, 12.636, 0.0], [0.0, 0.0, 48.0]], "symbols": "Cs Cl Cl Cl Zr Cl Cl Cl Cs Cs Cl Cl Cl Zr Cl Cl Cl Cs Cs Cl Cl Cl Zr Cl Cl Cl Cs Cs Cl Cl Cl Zr Cl Cl Cl Cs Cs Cl Cl Cl Zr Cl Cl Cl Cs Cs Cl Cl Cl Zr Cl Cl Cl Cs Cs Cl Cl Cl Zr Cl Cl Cl Cs Cs Cl Cl Cl Zr Cl Cl Cl Cs Au Au Nb Au Au Nb Au Au Nb Au Au Nb Au Au Nb Au Au Nb Au Au Nb Au Au Nb Au Au Nb Au Au Nb Au Au Nb Au Au Nb Au Au Nb Au Au Nb Au Au Nb Au Au Nb Au Au Nb Au Au Nb Au Au Nb Au Au Nb Au Au Nb", "substrate_atoms": 72, "positions_from_the_learned_potential_A": [[0.0, 4.21, 7.19], [5.53, 1.02, 7.15], [3.65, 4.29, 7.14], [1.76, 1.02, 7.14], [3.65, 6.32, 8.54], [5.38, 5.32, 10.0], [7.29, 2.01, 10.0], [1.91, 5.32, 10.0], [3.65, 2.11, 10.1], [3.65, 6.32, 13.09], [1.9, 3.12, 13.15], [3.65, 0.09, 13.15], [5.4, 3.12, 13.15], [3.65, 2.11, 14.58], [5.4, 1.1, 16.0], [3.65, 4.13, 16.0], [1.9, 1.1, 16.0], [0.0, 4.21, 16.06], [3.65, 2.11, 19.04], [5.55, 5.22, 19.1], [7.3, 2.19, 19.1], [1.75, 5.22, 19.1], [0.0, 4.21, 20.53], [1.75, 3.2, 21.96], [0.0, 6.23, 21.96], [5.55, 3.2, 21.96], [3.65, 6.32, 22.02], [7.22, 4.19, 24.83], [5.78, 0.93, 25.35], [3.49, 4.31, 25.13], [1.9, 1.05, 25.2], [0.31, 12.56, 26.7], [5.19, 5.29, 28.08], [0.24, 2.05, 28.34], [1.68, 5.44, 28.13], [3.85, 2.21, 27.68], [3.65, 10.53, 7.19], [1.88, 7.34, 7.15], [7.29, 10.61, 7.14], [5.4, 7.34, 7.14], [7.29, 0.0, 8.54], [1.73, 11.64, 10.0], [3.65, 8.32, 10.0], [5.56, 11.63, 10.0], [0.0, 8.43, 10.1], [0.0, 12.64, 13.09], [5.55, 9.43, 13.15], [0.0, 6.4, 13.15], [1.75, 9.43, 13.15], [7.3, 8.42, 14.58], [1.75, 7.41, 16.0], [7.3, 10.44, 16.0], [5.55, 7.41, 16.0], [3.65, 10.53, 16.06], [7.3, 8.42, 19.04], [1.9, 11.54, 19.1], [3.65, 8.51, 19.1], [5.4, 11.54, 19.1], [3.65, 10.53, 20.53], [5.4, 9.52, 21.96], [3.65, 12.55, 21.96], [1.9, 9.52, 21.96], [0.0, 12.64, 22.02], [3.8, 10.58, 24.86], [1.73, 7.33, 25.06], [0.28, 10.58, 25.26], [5.22, 7.32, 25.14], [3.41, 6.34, 26.51], [2.28, 11.84, 28.18], [3.33, 8.25, 28.14], [5.94, 11.43, 28.23], [7.05, 8.23, 27.64], [0.3, 2.36, 40.86], [1.88, 4.16, 39.56], [1.36, 1.47, 38.3], [1.87, 4.17, 36.9], [3.43, 5.97, 35.67], [2.93, 3.28, 34.3], [0.33, 2.38, 33.03], [1.92, 4.18, 31.4], [1.3, 1.46, 30.65], [2.39, 0.56, 40.86], [3.96, 2.36, 39.56], [3.45, 12.3, 38.3], [3.95, 2.36, 36.9], [5.51, 4.17, 35.67], [5.0, 1.47, 34.31], [2.43, 0.57, 33.02], [3.95, 2.36, 31.35], [3.36, 12.24, 30.58], [5.52, 4.17, 40.86], [7.09, 5.97, 39.56], [6.57, 3.27, 38.3], [7.08, 5.97, 36.9], [1.35, 7.78, 35.67], [0.84, 5.07, 34.3], [5.52, 4.17, 33.01], [7.12, 5.97, 31.37], [6.6, 3.24, 30.61], [1.35, 7.78, 40.86], [2.92, 9.58, 39.56], [2.4, 6.88, 38.3], [2.91, 9.58, 36.9], [4.47, 11.39, 35.67], [3.97, 8.67, 34.3], [1.38, 7.74, 33.02], [2.93, 9.58, 31.43], [2.4, 6.91, 30.38], [3.43, 5.97, 40.86], [5.0, 7.77, 39.56], [4.49, 5.08, 38.3], [4.99, 7.78, 36.9], [6.56, 9.58, 35.67], [6.04, 6.87, 34.29], [3.46, 5.99, 32.96], [5.02, 7.79, 31.37], [4.56, 5.06, 30.57], [6.56, 9.58, 40.86], [0.83, 11.38, 39.56], [0.32, 8.69, 38.3], [0.83, 11.39, 36.9], [2.39, 0.56, 35.67], [1.88, 10.49, 34.31], [6.55, 9.56, 33.04], [0.81, 11.39, 31.5], [0.35, 8.68, 30.72], [4.47, 11.39, 40.86], [6.04, 0.55, 39.56], [5.53, 10.49, 38.3], [6.04, 0.56, 36.9], [0.3, 2.36, 35.67], [7.09, 12.29, 34.31], [4.48, 11.37, 33.02], [6.0, 0.56, 31.47], [5.54, 10.53, 30.57]], "relaxed_positions_A": [[0.0, 4.21, 7.19], [5.53, 1.02, 7.15], [3.65, 4.29, 7.14], [1.76, 1.02, 7.14], [3.65, 6.32, 8.54], [5.38, 5.32, 10.0], [7.29, 2.01, 10.0], [1.91, 5.32, 10.0], [3.65, 2.11, 10.1], [3.65, 6.32, 13.09], [1.9, 3.12, 13.15], [3.65, 0.09, 13.15], [5.4, 3.12, 13.15], [3.65, 2.11, 14.58], [5.4, 1.1, 16.0], [3.65, 4.13, 16.0], [1.9, 1.1, 16.0], [0.0, 4.21, 16.06], [3.65, 2.11, 19.04], [5.55, 5.22, 19.1], [7.3, 2.19, 19.1], [1.75, 5.22, 19.1], [0.0, 4.21, 20.53], [1.75, 3.2, 21.96], [0.0, 6.23, 21.96], [5.55, 3.2, 21.96], [3.65, 6.32, 22.02], [7.22, 4.2, 24.93], [5.76, 0.95, 25.29], [3.49, 4.31, 25.08], [1.88, 1.05, 25.15], [0.29, 12.58, 26.67], [5.21, 5.3, 28.03], [0.24, 2.04, 28.32], [1.64, 5.46, 28.07], [3.83, 2.22, 27.67], [3.65, 10.53, 7.19], [1.88, 7.34, 7.15], [7.29, 10.61, 7.14], [5.4, 7.34, 7.14], [7.29, 0.0, 8.54], [1.73, 11.64, 10.0], [3.65, 8.32, 10.0], [5.56, 11.63, 10.0], [0.0, 8.43, 10.1], [0.0, 12.64, 13.09], [5.55, 9.43, 13.15], [0.0, 6.4, 13.15], [1.75, 9.43, 13.15], [7.3, 8.42, 14.58], [1.75, 7.41, 16.0], [7.3, 10.44, 16.0], [5.55, 7.41, 16.0], [3.65, 10.53, 16.06], [7.3, 8.42, 19.04], [1.9, 11.54, 19.1], [3.65, 8.51, 19.1], [5.4, 11.54, 19.1], [3.65, 10.53, 20.53], [5.4, 9.52, 21.96], [3.65, 12.55, 21.96], [1.9, 9.52, 21.96], [0.0, 12.64, 22.02], [3.78, 10.56, 24.97], [1.76, 7.33, 24.98], [0.25, 10.62, 25.16], [5.21, 7.29, 25.05], [3.41, 6.34, 26.52], [2.3, 11.83, 28.11], [3.3, 8.29, 28.08], [5.95, 11.39, 28.19], [7.05, 8.26, 27.53], [0.32, 2.36, 40.85], [1.89, 4.16, 39.56], [1.37, 1.47, 38.29], [1.88, 4.17, 36.89], [3.44, 5.97, 35.67], [2.93, 3.28, 34.24], [0.32, 2.39, 33.02], [1.92, 4.19, 31.43], [1.32, 1.45, 30.65], [2.4, 0.56, 40.85], [3.97, 2.36, 39.56], [3.46, 12.3, 38.29], [3.96, 2.36, 36.89], [5.53, 4.17, 35.67], [5.0, 1.47, 34.27], [2.42, 0.57, 33.02], [3.95, 2.37, 31.41], [3.32, 12.24, 30.54], [5.53, 4.17, 40.85], [7.1, 5.97, 39.56], [6.58, 3.27, 38.29], [7.09, 5.97, 36.89], [1.36, 7.78, 35.67], [0.85, 5.07, 34.25], [5.52, 4.17, 33.0], [7.12, 5.96, 31.45], [6.59, 3.23, 30.6], [1.36, 7.78, 40.85], [2.93, 9.58, 39.56], [2.42, 6.88, 38.29], [2.92, 9.58, 36.89], [4.48, 11.39, 35.67], [3.97, 8.67, 34.26], [1.38, 7.75, 33.01], [2.93, 9.57, 31.49], [2.41, 6.91, 30.39], [3.44, 5.97, 40.85], [5.01, 7.77, 39.56], [4.5, 5.08, 38.29], [5.01, 7.78, 36.89], [6.57, 9.58, 35.67], [6.05, 6.88, 34.23], [3.46, 5.99, 32.96], [5.03, 7.79, 31.4], [4.58, 5.09, 30.53], [6.57, 9.58, 40.85], [0.85, 11.38, 39.56], [0.33, 8.69, 38.29], [0.84, 11.39, 36.89], [2.4, 0.56, 35.67], [1.88, 10.48, 34.25], [6.55, 9.56, 33.02], [0.81, 11.39, 31.54], [0.36, 8.68, 30.69], [4.48, 11.39, 40.85], [6.06, 0.55, 39.56], [5.54, 10.49, 38.29], [6.05, 0.56, 36.89], [0.31, 2.36, 35.67], [7.08, 12.29, 34.26], [4.47, 11.38, 33.01], [6.0, 0.56, 31.51], [5.53, 10.56, 30.56]], "largest_force_eV_per_A": 0.068}, "notes_on_the_results": {"warnings": ["The Fermi level has reached r²SCAN's own conduction band, whose carriers hold it back, so the barriers are less sure. The edges are read just behind the relaxed atoms."]}, "run_times": ["structure search with the learned potential PET-MAD and D3 (135 atoms): 167 s on 16 vCPUs (AMD EPYC).", "r²SCAN+rVV10 potentials and edges of a bulk crystal in our DFT code (9 atoms): 8 s on 16 vCPUs (AMD EPYC).", "HSE06 band edges of a bulk crystal in our DFT code (9 atoms): 10 s on 16 vCPUs (AMD EPYC).", "r²SCAN+rVV10 relaxation of a slab in our DFT code, 7 runs (63 to 135 atoms): 30 to 982 s each on 16 vCPUs (AMD EPYC, Intel Xeon).", "r²SCAN+rVV10 single point of a slab in our DFT code, 3 runs (135 atoms): 537 to 614 s each on 60 vCPUs (Intel Xeon).", "r²SCAN+rVV10 single point of a slab in our DFT code, 4 runs (63 to 72 atoms): 126 to 155 s each on 16 vCPUs (AMD EPYC, Intel Xeon)."]}